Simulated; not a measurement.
{"property": "the segregation of a surface solute to a step, and its effect on the step's energy", "crystal": "bcc Mo", "terrace": "(110)", "step": "the step along [1-11]", "guest": "In", "series": ["Solutes at the step along [1-11] on Mo(110), by the guest", "In as a solute at steps, by the surface and its step"], "method": "Plane-wave PAW DFT in VASP 6.6.1, in r²SCAN+rVV10, PBEsol and RPBE, with the datasets Mo_pv and In_d (made for PBE), a cutoff of 400 eV and 0.3 eV of first-order Methfessel–Paxton smearing, from which the energies are extrapolated to none. In rVV10, b is 11.95. PBEsol relaxed the atoms, keeping their symmetry, until no force passed 0.017 eV/Å, with rough real-space projectors and 8 k-points in the whole zone. Each method's energy is a single point on that structure, stretched to the method's own bulk lattice, on 18 k-points in PBEsol and as dense a mesh in the others. The runs have no spin. There is no spin–orbit, zero-point or thermal term. No reconstruction was tried, though some real faces and edges have one. The slab is a (5 4 -1) vicinal face of 69 atoms, about 5 layers thick with its lowest 33 atoms held, whose terraces are 11.5 Å wide. It has one guest in each 8.1 Å along the steps. All sites share that cell and k-mesh, and the single points have a dipole correction.", "definitions": "The guest took the place of one Mo atom in the top layer: in the terrace's middle, in the step's edge, or in its foot, which is the lower terrace's first bare row. It was also added against the step, where the next row would begin, and in each sort of hollow in the terrace's middle. Those slabs have one more Mo atom, which is counted at the bulk metal's energy, as if it came from a kink. Deeper sites, kinks and pairs of guests weren't tried, and any of them may lie lower. The binding is the lowest energy in the terrace's middle less the lowest at the step, so a positive one means that the guest gathers at steps. The ratio of occupancies is the Boltzmann factor of that alone, for dilute guests in equilibrium. The change in the step's energy is for moving one guest from the terraces to each 8.1 Å of step. Distances are PBEsol's, with the edge and the terrace's plane taken at the unrelaxed sites, and neighbours' coordinates are along the step, across it towards the lower terrace, and up from the terrace. A change in the work function is from the clean slab's, is converged only to about 0.04 eV, and is left out where a run's density hadn't settled enough for that.", "known_errors": "This method missed our check against 30 observations of whether a guest gathers at steps, which asked it to beat always guessing steps. The sign of r²SCAN+rVV10's binding was right in 27 of the 29 that it was run on, and PBEsol's and RPBE's in 28 of 30, exactly as many as by that guess. Every wrong sign was that of a binding within about 0.06 eV of zero, and r²SCAN+rVV10's for Fe in Pt compared unlike magnetic states. The test is weak: only two of the observed guests stay on terraces, several were seen as rows and not as single atoms, and it doesn't test the binding's size. Those counts are for our usual k-mesh. On a denser one, r²SCAN+rVV10's binding of S on Cu(100) goes from just under zero to 0.02 eV, which makes that sign wrong too. The cell's size is the largest numerical error that we found. In PBEsol tests of guests on Cu, Mo and Ru, terraces about 1.5 times as wide moved the binding by 0.01 to 0.12 eV, which is 5 to 40% of those over 0.1 eV. From five to seven layers, that of Cu in Mo ranged from 0.30 to 0.35 eV. From five to eight, that of In in Cu fell from 0.13 to 0.09 eV, though on a denser k-mesh only from 0.11 to 0.10. Denser meshes moved four guests' bindings by at most 0.02 eV (17%), but that of S on a thinner slab of Cu(100) from 0.03 to 0.06 eV. For 40 guests on Cu and Ag that we chose for their sensitivity to the mesh, one 1.4 times as dense each way as our usual one moved the bindings by a median of 0.03 eV and by at most 0.05 eV, and those over 0.1 eV by 4 to 30%. On Al, a mesh 1.7 times as dense each way as our usual one moved them by up to 0.05 eV, which took that of Ag from 0.25 to 0.20 eV (20%). Relaxing in each method moved those of In and O on Cu, which have no spin, by under 0.01 eV (5%). In r²SCAN+rVV10 it lowered that of Mo in Cu, whose moment differs between methods, by 0.03 eV (19%). Randomly moved starts found no lower site in four cases.", "binding_to_the_step_eV": {"r²SCAN+rVV10": 0.14, "PBEsol": 0.13, "RPBE": 0.12}, "agreement": "The methods agree on its sign, and their range is 18% of their mean.", "energies_relative_to_that_in_the_terrace_eV": {"in the edge": {"r²SCAN+rVV10": -0.14, "PBEsol": -0.13, "RPBE": -0.12}, "in the foot": {"r²SCAN+rVV10": 1.28, "PBEsol": 1.23, "RPBE": 1.23}, "added against the step": {"r²SCAN+rVV10": -0.03, "PBEsol": -0.05, "RPBE": -0.08}, "added on the terrace": {"r²SCAN+rVV10": 0.76, "PBEsol": 0.71, "RPBE": 0.53}}, "lowest_at_the_step": {"r²SCAN+rVV10": "in the edge", "PBEsol": "in the edge", "RPBE": "in the edge, or added against the step, within 0.05 eV"}, "check_of_the_k_mesh": "On the relaxations' mesh, which is about 1.5 times as coarse each way, PBEsol's binding changes by +44 meV (34%), and its energies relative to the terrace by up to 50 meV. The values' own mesh usually errs by much less.", "log10_of_the_ratio_of_the_best_step_site's_occupancy_to_the_best_terrace_site's": {"25 °C": {"r²SCAN+rVV10": 2.3, "PBEsol": 2.1, "RPBE": 1.9}, "200 °C": {"r²SCAN+rVV10": 1.5, "PBEsol": 1.3, "RPBE": 1.2}, "400 °C": {"r²SCAN+rVV10": 1.0, "PBEsol": 0.9, "RPBE": 0.9}}, "change_in_the_step's_energy_at_this_coverage_meV_per_ang": {"r²SCAN+rVV10": -17, "PBEsol": -16, "RPBE": -14}, "clean_step_energy_from_thicker_slabs_meV_per_ang": {"r²SCAN+rVV10": 179, "PBEsol": 168, "RPBE": 142}, "sites": [{"site": 1, "place": "in the terrace", "nearest_atoms": "6 Mo of the terrace at 2.86 to 3.16 Å and 2 Mo beneath the surface at 3.17 to 3.18 Å", "above_the_terrace's_plane_ang": 0.55, "energy_relative_to_that_in_the_terrace_eV": {"r²SCAN+rVV10": 0.0, "PBEsol": 0.0, "RPBE": 0.0}, "change_in_the_work_function_eV": {"PBEsol": -0.01}, "neighbours_from_the_guest_ang": ["Mo 2.78 0.05 -0.65", "Mo -2.78 -0.05 -0.65", "Mo 1.00 2.60 -0.68", "Mo -0.93 -2.64 -0.65", "Mo -1.76 2.45 -0.65", "Mo 1.80 -2.52 -0.62", "Mo -0.90 1.26 -2.77", "Mo 0.90 -1.28 -2.77", "Mo -1.79 -1.27 -2.74", "Mo 1.80 1.26 -2.75"]}, {"site": 2, "place": "in the edge", "nearest_atoms": "2 Mo of the edge at 2.81 to 2.84 Å, 2 Mo of the foot at 2.93 to 3.18 Å, 2 Mo of the terrace at 2.95 to 3.17 Å and 2 Mo beneath the surface at 2.97 to 3.38 Å", "beyond_the_edge_ang": 0.11, "above_the_edge_ang": 0.25, "energy_relative_to_that_in_the_terrace_eV": {"r²SCAN+rVV10": -0.14, "PBEsol": -0.13, "RPBE": -0.12}, "change_in_the_work_function_eV": {"PBEsol": 0.02}, "neighbours_from_the_guest_ang": ["Mo 2.77 -0.21 -0.45", "Mo -2.80 -0.24 -0.45", "Mo -1.01 1.22 -2.46", "Mo -1.01 -2.75 -0.36", "Mo 0.83 -1.39 -2.49", "Mo 1.74 -2.63 -0.36", "Mo 1.72 1.17 -2.40", "Mo -1.87 -1.36 -2.46"]}, {"site": 3, "place": "in the foot", "nearest_atoms": "2 Mo of the terrace at 2.74 to 2.92 Å, 2 Mo of the edge at 2.76 to 2.92 Å, 2 Mo of the foot at 2.79 to 2.86 Å and 3 Mo beneath the surface at 2.99 to 3.26 Å", "beyond_the_edge_ang": 1.58, "above_the_edge_ang": -1.71, "energy_relative_to_that_in_the_terrace_eV": {"r²SCAN+rVV10": 1.28, "PBEsol": 1.23, "RPBE": 1.23}, "neighbours_from_the_guest_ang": ["Mo 1.12 2.43 -0.63", "Mo 1.11 -1.89 1.67", "Mo -2.74 -0.29 -0.49", "Mo 2.81 -0.28 -0.46", "Mo -1.71 2.28 -0.61", "Mo -1.75 -1.75 1.55", "Mo -0.83 -2.83 -0.50", "Mo -0.83 0.99 -2.70", "Mo 0.97 -1.54 -2.70", "Mo 1.87 0.99 -2.69", "Mo 1.87 -2.84 -0.51", "Mo -1.73 -1.54 -2.69"]}, {"site": 4, "place": "added against the step", "nearest_atoms": "2 Mo of the foot at 2.82 to 3.15 Å, 2 Mo of the terrace at 2.84 to 3.18 Å and 2 Mo of the edge at 2.87 to 3.16 Å", "beyond_the_edge_ang": 2.58, "above_the_edge_ang": 0.08, "energy_relative_to_that_in_the_terrace_eV": {"r²SCAN+rVV10": -0.03, "PBEsol": -0.05, "RPBE": -0.08}, "change_in_the_work_function_eV": {"PBEsol": 0.02}, "neighbours_from_the_guest_ang": ["Mo 0.90 -1.31 -2.33", "Mo -0.93 1.28 -2.36", "Mo -0.96 -2.70 -0.23", "Mo -1.84 -1.26 -2.23", "Mo 1.76 -2.62 -0.24", "Mo 1.77 1.25 -2.33"]}, {"site": 5, "place": "added on the terrace", "nearest_atoms": "4 Mo of the terrace at 2.78 to 3.19 Å", "above_the_terrace's_plane_ang": 2.19, "energy_relative_to_that_in_the_terrace_eV": {"r²SCAN+rVV10": 0.76, "PBEsol": 0.71, "RPBE": 0.53}, "neighbours_from_the_guest_ang": ["Mo -0.99 1.24 -2.29", "Mo 0.90 -1.37 -2.28", "Mo 1.76 1.22 -2.24", "Mo -1.82 -1.34 -2.24"]}], "clean_slab_in_PBEsol": {"work_function_eV": 4.45, "atom_of_the_terrace": {"neighbours_within_3.3_ang": 10, "filled_d_states'_centre_relative_to_the_Fermi_level_eV": -2.32}, "atom_of_the_foot": {"neighbours_within_3.3_ang": 12, "filled_d_states'_centre_relative_to_the_Fermi_level_eV": -2.53}, "atom_of_the_edge": {"neighbours_within_3.3_ang": 8, "filled_d_states'_centre_relative_to_the_Fermi_level_eV": -2.2}}, "bulk_lattices_ang": {"r²SCAN+rVV10": {"a": 3.149}, "PBEsol": {"a": 3.128}, "RPBE": {"a": 3.174}}, "run_times": ["r²SCAN+rVV10 fit of a bulk lattice, in VASP (1 atoms): 108 s on 16 vCPUs (AMD EPYC).", "PBEsol fit of a bulk lattice, in VASP (1 atoms): 34 s on 16 vCPUs (AMD EPYC).", "RPBE fit of a bulk lattice, in VASP (1 atoms): 27 s on 16 vCPUs (Intel Xeon).", "PBEsol relaxation of a slab, in VASP (23 atoms): 602 s on 16 vCPUs (AMD EPYC).", "PBEsol relaxation of a slab, in VASP, 5 runs (69 to 70 atoms): 1,130 to 2,600 s each on 32 vCPUs (AMD EPYC, Intel Xeon).", "PBEsol single point of a slab, in VASP, 7 runs (69 to 70 atoms): 595 to 1,593 s each on 32 vCPUs (AMD EPYC).", "r²SCAN+rVV10 single point of a slab, in VASP, 5 runs (69 to 70 atoms): 1,520 to 2,268 s each on 32 vCPUs (AMD EPYC, Intel Xeon).", "RPBE single point of a slab, in VASP, 5 runs (69 to 70 atoms): 1,007 to 1,372 s each on 32 vCPUs (AMD EPYC)."]}